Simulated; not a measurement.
{"series": "Pairs of Ge on a site of Zr with a defect on a site of Zr in monoclinic ZrO2, at the charge 0", "what_changes": "the partner", "about": "These values are gathered from the members' own records, and the series may have further members that aren't given here. A pair of members is compared in the methods that have both. The methods disagree on it if two put it in opposite orders, each by more than any stated margin, and it's otherwise too close to tell if one is within that margin. Signs are counted likewise. A percentage is null where the mean size is within the margin. Agreement between methods doesn't show that they're right.", "quantities": [{"quantity": "the relaxation volume, in Å³", "methods_and_checks": ["Plane-wave PAW DFT, from supercells' stresses, with each method on its own lattice. Against measurements, and as a share of their mean size, HSE06 missed the volumes of 12 dopants in Si, Ge, GaAs and diamond by 20% on average, the pressure shifts of 16 levels in Si, Ge, GaAs and InP by 19%, and the traceless dipoles of 6 defects in Si and diamond by 26%, with every clear sign right. Most of those levels' shifts are largely the band's own. No other host was checked, and so no oxide or nitride."], "members": [{"member": "Ge on a site of Zr", "HSE06": -5.3, "DD-r²SCAN": -3.9, "r²SCAN": -3.6}, {"member": "Si on a site of Zr", "HSE06": -3.2, "DD-r²SCAN": -1.0, "r²SCAN": -0.7}], "agreement": {"margin": 0.7, "all methods": {"on_each_member's_sign": {"agree": 1, "disagree": 0, "too_close_to_tell": 1}, "on_each_pair's_order": {"agree": 1, "disagree": 0}}, "DD-r²SCAN against HSE06": {"on_each_member's_sign": {"agree": 2, "disagree": 0}, "on_each_pair's_order": {"agree": 1, "disagree": 0}, "mean_difference": 1.8, "mean_absolute_difference_as_percent_of_the_mean_size": 42.4, "mean_absolute_difference_in_changes_between_members_as_percent_of_their_mean_size": 38.1}, "r²SCAN against HSE06": {"on_each_member's_sign": {"agree": 1, "disagree": 0, "too_close_to_tell": 1}, "on_each_pair's_order": {"agree": 1, "disagree": 0}, "mean_difference": 2.1, "mean_absolute_difference_as_percent_of_the_mean_size": 49.4, "mean_absolute_difference_in_changes_between_members_as_percent_of_their_mean_size": 38.1}}}]}